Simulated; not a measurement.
{"series": "Pairs of F on a site of O with a defect on a site of O in polar Hf0.5Zr0.5O2 with its cations ordered, at the charge -1", "what_changes": "the partner", "about": "These values are gathered from the members' own records, and the series may have further members that aren't given here. A pair of members is compared in the methods that have both. The methods disagree on it if two put it in opposite orders, each by more than any stated margin, and it's otherwise too close to tell if one is within that margin. Signs are counted likewise. A percentage is null where the mean size is within the margin. Agreement between methods doesn't show that they're right.", "quantities": [{"quantity": "the relaxation volume with the Fermi level tied to the valence band's edge, in Å³", "methods_and_checks": ["Plane-wave PAW DFT, from supercells' stresses, with each method on its own lattice. Against measurements, and as a share of their mean size, HSE06 missed the volumes of 12 dopants in Si, Ge, GaAs and diamond by 20% on average, the pressure shifts of 16 levels in Si, Ge, GaAs and InP by 19%, and the traceless dipoles of 6 defects in Si and diamond by 26%, with every clear sign right. Most of those levels' shifts are largely the band's own. No other host was checked, and so no oxide or nitride."], "members": [{"member": "C on a site of O", "HSE06": 7.0, "DD-r²SCAN": 7.2, "r²SCAN": 7.1}, {"member": "N on a site of O", "HSE06": 4.9, "DD-r²SCAN": 5.4, "r²SCAN": 4.9}], "agreement": {"margin": 0.7, "all methods": {"on_each_member's_sign": {"agree": 2, "disagree": 0}, "on_each_pair's_order": {"agree": 1, "disagree": 0}}, "DD-r²SCAN against HSE06": {"on_each_member's_sign": {"agree": 2, "disagree": 0}, "on_each_pair's_order": {"agree": 1, "disagree": 0}, "mean_difference": 0.35, "mean_absolute_difference_as_percent_of_the_mean_size": 5.9, "mean_absolute_difference_in_changes_between_members_as_percent_of_their_mean_size": 14.3}, "r²SCAN against HSE06": {"on_each_member's_sign": {"agree": 2, "disagree": 0}, "on_each_pair's_order": {"agree": 1, "disagree": 0}, "mean_difference": 0.05, "mean_absolute_difference_as_percent_of_the_mean_size": 0.8, "mean_absolute_difference_in_changes_between_members_as_percent_of_their_mean_size": 4.8}}}]}